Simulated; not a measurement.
{"film": "amorphous In–Ga–Zn oxide (In:Ga:Zn = 4:1:1)", "defect": "two H in an oxygen vacancy", "series": "Pairs of H in oxygen vacancies in amorphous In–Ga–Zn oxide (In:Ga:Zn = 4:1:1), from site to site", "method": "Plane-wave PAW DFT in our DFT code, at the one k-point (¼, ¼, ¼) and at the film's own fixed lattice. r²SCAN found the structures, with the middle of a smooth cutoff at 330 eV in the searches and then at 540 eV. HSE06, DD-PBE0 and HISS are single points at those structures, at 510 eV. DD-PBE0 has 1/ε∞ = 0.257 of exact exchange, by the film's calculated ε∞, and HISS is a double range-separated hybrid. An even number of electrons was relaxed without spin, and then tested for a lower magnetic state in r²SCAN, but in the hybrids only at saddles with a narrow gap. \"HSE06, relaxed\" is no single point, but has each structure converged again in HSE06. At each charge DFT relaxed starting structures about the site, and for a full shell that stayed there a learned potential proposed more. The lowest form at the site was taken, which needn't be the lowest in the cell. Where hops were searched, it then settled, step by step, into any lower minimum that it reaches with its electrons kept, either over less than 0.2 eV or, if that minimum is no hop away, by a way no higher than its lowest hop. Values are for the settled form unless they say otherwise. At charge 0 only forms with both H on metals were searched, and others may lie lower. At +2, which was searched less widely, the pair is H₂, or one H on metal with a hydroxyl near it. A hop moves an O or H by over 1.5 Å to another site, or changes what an H is bonded to. It keeps any trapped electrons at every minimum and saddle on its way, and in r²SCAN has a barrier back of at least 0.15 eV. Its barrier is r²SCAN's highest saddle over the start, with no zero-point energy or correction for images. Where it has several, those within 0.1 eV of that one were tested too, and some lower ones, as where its prefactor is large. Its rate adds the waiting time over any of them that lengthens the wait by a quarter or more in some method. An untested one may still be the slowest. A rate is along that one way, and counts no time in any minimum but the start. A hop's end may fall further. A single hop may be undone, so these aren't the activation energies of diffusion. Climbing-image nudged elastic bands (NEBs) ran towards the likeliest neighbouring minima. A saddle was sought at each hump, and any that converged was relaxed down both sides, until saddles, or NEBs with no hump, joined the two ends, or a few rounds had run. The lowest hops found are given, with each sort of end in turn. Rates are from harmonic transition-state theory with quantum modes and no thermal expansion, times Skodje and Truhlar's tunnelling factor for a parabolic barrier. A prefactor is one saddle's rate divided by exp(−barrier/kT), so it includes the zero-point energy, which the barrier leaves out. Every method's rate has r²SCAN's prefactor, in which any other mode within 15 cm⁻¹ of zero counts as 15. The modes are the whole cell's, at the lower cutoff. Structures and charges are r²SCAN's. In, Ga and Zn count as bonded to O within 2.65, 2.35 and 2.5 Å, and to H within 2.45, 2.2 and 2.25. A bond to O is broken or made if it passes that by 0.15 Å on both sides. Coordinates are in Å from the O, the vacant site, the H or the middle of two H.", "film's_making": "The film is modelled by 7 cubic, periodic and stoichiometric cells of 174 atoms, with no surface and no hydrogen of their own. A learned potential cooled each from a melt, at 10 K/ps from 1,900 to 700 K, at no pressure. 1 more of this film's cells was dropped for beginning to crystallise. r²SCAN relaxed the cells to zero pressure, though a cube keeps a shear stress of about 1 GPa, and aged them: it put a vacancy (neutral, and +2) or a proton at each O, or a hydride beside each metal atom, relaxed, undid that and relaxed again, and kept any form that was over 0.04 eV lower with no O–O or metal–metal bond. A wider search can still find lower ones. A sputtered or ALD film isn't made so, and its structure may differ.", "known_errors": "At 34 sites r²SCAN's search was repeated with twice the effort and another seed. Of their 50 lowest barriers, 37 stayed within 0.05 eV. The rest moved by a median of 24%, and three several-fold, mostly as the defect began in another form. At the full cutoff and with opposite finite differences, 12 hops' r²SCAN prefactors moved by 0.08 of a decade (root mean square; 20%), but the harmonic approximation itself wasn't tested. Converged again in cells eight times as large, in r²SCAN at the lower cutoff, 61 barriers moved by 0.10 eV (root mean square; 12% of their mean), and most where the defect rearranges the film widely. Nine more had saddles whose filled level lay over r²SCAN's conduction edge or within 0.3 eV of it, and at least four of those ionised. Even with their electrons kept at the defect, the nine fell by 25% on average (17% in HSE06 at those structures), and two by over 75%. At the same structures, 31 r²SCAN barriers differed in VASP by 0.05 eV (root mean square; 6%). Against the RPA at the same structures, 36 barriers of defects with H were on average 12% lower in r²SCAN, and 7 to 8% in HSE06 and DD-PBE0, while HISS's scattered by 12%. For 24 of bare vacancies, the root mean square difference was 5% in HSE06 and DD-PBE0, 10% in r²SCAN and 14% in HISS.", "lab_check": "We found no measured barrier or rate that is known to be this defect's, so these values are unchecked. Models of films' anneals and transistors' drift that were built on like calculations have missed their tests against measurements.", "cell": {"atoms": "In48 Ga12 Zn12 O102", "side_Å": 13.23, "film's_density_g/cm³": 6.37}, "site": "cell 2, site 171 (In3Ga), an O that was chosen at random, apart from its cell's others", "charges": [{"charge": "0", "start": {"vacant_O_site_in_the_perfect_film": {"its_metals_(and_how_many_O_each_has)": "Ga at 2.07 Å (5 O), In at 2.18 Å (6 O), In at 2.19 Å (6 O), In at 2.20 Å (6 O)", "Bader_charge_e": -1.31, "electron's_potential_energy_over_the_mean_at_O_eV": 0.27}, "hydrogen_is": "two H on metals", "hydrogen": [{"nearest_O_Å": 2.393, "its_metals": "In at 2.09 Å (5 O), In at 2.18 Å (5 O), In at 2.18 Å (5 O)", "other_H_Å": 3.47, "Bader_charge_e": -0.52}, {"nearest_O_Å": 2.399, "its_metals": "Ga at 1.62 Å (4 O), In at 2.17 Å (5 O)", "other_H_Å": 3.47, "Bader_charge_e": -0.46}]}, "search": "61 relaxations at neighbouring places, 22 NEBs and 27 saddles", "ionising": "It can give electrons to the conduction band, as it becomes one H on metal and a hydroxyl. In r²SCAN the lowest such way found has its top 0.94 eV over the start. That is only an upper bound, and has no rate, since the band lies well over its true edge at this k-point.", "hops": [{"hop": "H moves among the metals", "saddles_on_the_way": 1, "H_moves_Å": [0.17, 2.29], "film's_change": {"furthest_move": "O by 0.41 Å", "bonds_broken": "2 In–O and 1 Ga–O", "bonds_made": "1 In–O"}, "saddle": {"its_unstable_mode_moves_most": "H", "hydrogen": [{"nearest_O_Å": 2.454, "its_metals": "In at 1.97 Å (5 O), In at 2.15 Å (5 O), In at 2.33 Å (5 O)", "other_H_Å": 4.585, "Bader_charge_e": -0.51}, {"nearest_O_Å": 2.371, "its_metals": "Ga at 1.77 Å (4 O)", "other_H_Å": 4.585, "Bader_charge_e": -0.5}], "atoms_within_3.5_Å_of_the_moving_H_xyz": "H 0.00 0.00 0.00; Ga 0.66 1.60 0.37; Ga 1.88 -1.15 -0.57; O 2.22 0.72 -0.42; O -0.14 1.43 2.06; Ga -1.56 1.31 -1.67; O 0.52 -2.40 -1.00; O -0.29 2.43 -1.07; O -1.03 -1.68 1.97; O -1.08 -0.13 -2.67; In -2.72 -0.83 0.95; O -2.89 0.79 -0.47; Ga -1.02 -1.93 -2.14; O -2.21 -2.26 -0.57; In 0.14 -0.37 3.20", "imaginary_wavenumber_cm⁻¹": 195}, "end": {"hydrogen_is": "two H on metals", "hydrogen": [{"nearest_O_Å": 2.467, "its_metals": "In at 1.98 Å (5 O), In at 2.13 Å (5 O), In at 2.32 Å (5 O)", "other_H_Å": 5.014, "Bader_charge_e": -0.51}, {"nearest_O_Å": 2.432, "its_metals": "Ga at 1.80 Å (4 O), Ga at 1.95 Å (4 O)", "other_H_Å": 5.014, "Bader_charge_e": -0.53}]}, "end_over_the_start_eV": {"r²SCAN": 0.35, "HSE06": 0.3, "DD-PBE0": 0.3, "HISS": 0.26, "HSE06, relaxed": 0.32}, "barrier_eV": {"r²SCAN": 0.52, "HSE06": 0.52, "DD-PBE0": 0.52, "HISS": 0.56, "HSE06, relaxed": 0.54}, "barrier's_range_across_methods": {"eV": 0.04, "percent_of_their_mean": 7}, "zero-point_change_eV": -0.04, "rates": {"100 °C": {"prefactor_THz": 2.1, "log10_of_the_rate_per_second": {"r²SCAN": 5.3, "HSE06": 5.3, "DD-PBE0": 5.2, "HISS": 4.8, "HSE06, relaxed": 5.1}, "range_in_decades": 0.5, "H's_rate_over_D's": 1.4}, "250 °C": {"prefactor_THz": 1.6, "log10_of_the_rate_per_second": {"r²SCAN": 7.2, "HSE06": 7.2, "DD-PBE0": 7.1, "HISS": 6.8, "HSE06, relaxed": 7.0}, "range_in_decades": 0.4, "H's_rate_over_D's": 1.3}, "400 °C": {"prefactor_THz": 1.4, "log10_of_the_rate_per_second": {"r²SCAN": 8.2, "HSE06": 8.2, "DD-PBE0": 8.2, "HISS": 8.0, "HSE06, relaxed": 8.1}, "range_in_decades": 0.3, "H's_rate_over_D's": 1.2}}}, {"hop": "H moves among the metals", "saddles_on_the_way": 2, "H_moves_Å": [3.23, 3.49], "film's_change": {"furthest_move": "O by 0.48 Å", "bonds_broken": "3 In–O", "bonds_made": "1 In–O"}, "saddle": {"its_unstable_mode_moves_most": "H", "hydrogen": [{"nearest_O_Å": 2.358, "its_metals": "In at 1.72 Å (5 O), In at 2.28 Å (5 O)", "other_H_Å": 2.172, "Bader_charge_e": -0.41}, {"nearest_O_Å": 2.513, "its_metals": "In at 1.81 Å (5 O)", "other_H_Å": 2.172, "Bader_charge_e": -0.43}], "atoms_within_3.5_Å_of_the_moving_H_xyz": "H 0.00 0.00 0.00; In -1.12 -1.35 0.42; H 0.67 -1.04 1.78; Ga -0.86 0.75 -2.22; O -2.22 0.12 -1.18; O 1.06 2.15 1.08; In -0.55 1.45 2.15; O 2.66 -0.19 -0.55; O 0.47 -2.73 0.16; O -2.14 0.09 1.81; Ga 2.50 1.01 0.81; O 0.08 2.24 -1.77; O 0.34 -0.46 -3.04; In 2.46 -2.21 -0.19; O -1.85 2.74 0.95; Zn -0.70 3.36 -0.48", "imaginary_wavenumber_cm⁻¹": 142}, "end": {"hydrogen_is": "two H on metals", "hydrogen": [{"nearest_O_Å": 2.515, "its_metals": "In at 1.86 Å (4 O), Zn at 2.05 Å (4 O), In at 2.07 Å (5 O)", "other_H_Å": 3.094, "Bader_charge_e": -0.44}, {"nearest_O_Å": 2.512, "its_metals": "In at 2.06 Å (4 O), In at 2.07 Å (5 O), In at 2.32 Å (5 O)", "other_H_Å": 3.094, "Bader_charge_e": -0.52}]}, "end_over_the_start_eV": {"r²SCAN": -0.33, "HSE06": -0.42, "DD-PBE0": -0.42, "HISS": -0.5, "HSE06, relaxed": -0.4}, "barrier_eV": {"r²SCAN": 0.53, "HSE06": 0.44, "DD-PBE0": 0.43, "HISS": 0.31, "HSE06, relaxed": 0.46}, "barrier's_range_across_methods": {"eV": 0.23, "percent_of_their_mean": 52}, "zero-point_change_eV": 0.01, "other_saddles_that_slow_it": [{"over_r²SCAN's_highest_eV": {"r²SCAN": -0.17, "HSE06": -0.15, "DD-PBE0": -0.15, "HISS": -0.12}, "imaginary_wavenumber_cm⁻¹": 31, "zero-point_change_eV": 0.01, "prefactor_THz": {"100 °C": 1.4, "250 °C": 1.6, "400 °C": 1.7}}], "rates": {"100 °C": {"prefactor_THz": 3.1, "log10_of_the_rate_per_second": {"r²SCAN": 5.3, "HSE06": 6.6, "DD-PBE0": 6.7, "HISS": 8.3, "HSE06, relaxed": 6.3}, "range_in_decades": 3.0, "H's_rate_over_D's": 1.0}, "250 °C": {"prefactor_THz": 3.8, "log10_of_the_rate_per_second": {"r²SCAN": 7.4, "HSE06": 8.4, "DD-PBE0": 8.4, "HISS": 9.6, "HSE06, relaxed": 8.1}, "range_in_decades": 2.1, "H's_rate_over_D's": 1.0}, "400 °C": {"prefactor_THz": 4.3, "log10_of_the_rate_per_second": {"r²SCAN": 8.6, "HSE06": 9.3, "DD-PBE0": 9.4, "HISS": 10.2, "HSE06, relaxed": 9.1}, "range_in_decades": 1.6, "H's_rate_over_D's": 1.1}}, "notes": ["Its rates, and H's over D's (in r²SCAN), count the other saddle given too, while the barrier and the prefactor beside them are those of r²SCAN's highest alone. A height over it is from single points at both saddles, as the search left them, with spin tested only at a narrow gap. Relaxed HSE06 takes HSE06's."]}, {"hop": "H moves among the metals", "saddles_on_the_way": 1, "H_moves_Å": [3.53, 0.06], "film's_change": {"furthest_move": "In by 0.53 Å", "move_over_0.5_Å": "1 In", "bonds_broken": "2 In–O", "bonds_made": "1 In–O"}, "saddle": {"its_unstable_mode_moves_most": "H", "hydrogen": [{"nearest_O_Å": 1.93, "its_metals": "In at 1.70 Å (4 O)", "other_H_Å": 4.293, "Bader_charge_e": -0.26}, {"nearest_O_Å": 2.394, "its_metals": "Ga at 1.59 Å (4 O), In at 2.23 Å (5 O)", "other_H_Å": 4.293, "Bader_charge_e": -0.44}], "atoms_within_3.5_Å_of_the_moving_H_xyz": "H 0.00 0.00 0.00; In 0.39 0.94 1.36; O -0.35 -0.45 -1.84; O 2.53 -0.27 -0.54; In -1.37 -1.72 1.50; O -1.52 0.26 2.20; O -2.66 -0.82 -0.11; Ga -0.47 -2.26 -1.71; O -0.40 -2.86 0.04; In -2.12 0.66 -1.85; In 1.67 -0.09 -2.42; O 2.13 2.34 0.30; O 1.82 0.25 2.68; O -0.20 2.94 1.61", "imaginary_wavenumber_cm⁻¹": 251}, "end": {"hydrogen_is": "two H on metals", "hydrogen": [{"nearest_O_Å": 2.482, "its_metals": "Zn at 1.84 Å (3 O), In at 1.88 Å (4 O), In at 2.18 Å (5 O)", "other_H_Å": 5.361, "Bader_charge_e": -0.43}, {"nearest_O_Å": 2.382, "its_metals": "Ga at 1.64 Å (4 O), In at 1.96 Å (5 O)", "other_H_Å": 5.361, "Bader_charge_e": -0.46}]}, "end_over_the_start_eV": {"r²SCAN": 0.43, "HSE06": 0.37, "DD-PBE0": 0.37, "HISS": 0.33, "HSE06, relaxed": 0.37}, "barrier_eV": {"r²SCAN": 0.75, "HSE06": 0.63, "DD-PBE0": 0.62, "HISS": 0.54}, "barrier's_range_across_methods": {"eV": 0.21, "percent_of_their_mean": 33}, "zero-point_change_eV": 0.04, "rates": {"100 °C": {"prefactor_THz": 0.87, "log10_of_the_rate_per_second": {"r²SCAN": 1.9, "HSE06": 3.4, "DD-PBE0": 3.5, "HISS": 4.7}, "range_in_decades": 2.8, "H's_rate_over_D's": 1.0}, "250 °C": {"prefactor_THz": 1.3, "log10_of_the_rate_per_second": {"r²SCAN": 4.9, "HSE06": 6.0, "DD-PBE0": 6.1, "HISS": 6.9}, "range_in_decades": 2.0, "H's_rate_over_D's": 1.1}, "400 °C": {"prefactor_THz": 1.6, "log10_of_the_rate_per_second": {"r²SCAN": 6.6, "HSE06": 7.5, "DD-PBE0": 7.5, "HISS": 8.2}, "range_in_decades": 1.6, "H's_rate_over_D's": 1.2}}, "notes": ["At the saddle, relaxing in HSE06 led to another structure, with a move of 0.5 Å, so that has no value."]}]}], "note_on_the_runs": "A run of rough relaxations has up to four, with the time of all and the steps of the longest.", "run_times": ["rough r²SCAN relaxations of a search, in our DFT code, 16 runs (175 atoms): 281 to 792 s each on 8 vCPUs (AMD EPYC).", "rough r²SCAN bands, with their saddles and descents, in our DFT code, 22 runs (175 atoms): 101 to 2,279 s each on 8 vCPUs (AMD EPYC).", "r²SCAN saddle search and single point, in our DFT code, 4 runs (175 atoms): 327 to 800 s each on 8 vCPUs (AMD EPYC).", "single points in HSE06, DD-PBE0, HISS, with the search for lower states, in our DFT code, 6 runs (175 atoms): 43 to 56 s each on one H200.", "HSE06 saddle search and single point, in our DFT code, 3 runs (175 atoms): 35 to 87 s each on one H200.", "r²SCAN relaxation and single point, in our DFT code, 3 runs (175 atoms): 268 to 285 s each on 8 vCPUs (AMD EPYC).", "HSE06 relaxation and single point, in our DFT code, 3 runs (175 atoms): 22 to 28 s each on one H200.", "the whole cell's rough r²SCAN force constants, by finite differences, in our DFT code, 4 runs (175 atoms): 206 to 259 s each on one H200.", "the whole cell's rough r²SCAN force constants, by finite differences, in our DFT code (175 atoms): 216 s on one H100.", "single points in r²SCAN, HSE06, DD-PBE0, HISS, with the search for lower states, in our DFT code, 2 runs (175 atoms): 42 to 43 s each on one H100."]}